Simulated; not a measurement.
{"formula": "Y4InGe3", "space_group": "Pmm2", "property": "plasma frequency and Fermi velocity", "method": {"name": "r²SCAN", "program": "The DFT code and BoltzTraP2 26.3.1", "known_error": "In our tests on 28 metals, its plasma frequencies missed the measured ones by 13% in the median and were mostly too high, most of all in the magnets Fe and FeSn, at 1.7 and 2.6 times the measured."}, "notes": ["BoltzTraP2 interpolated the bands from 480 irreducible k-points. The sums over the Fermi surface are at 300 K, without spin–orbit coupling. The plasma frequency is Drude's, unscreened. All electrons are taken to have one mean free path λ, which isn't calculated. Correlations that make electrons heavier are left out."], "values": {"plasma_frequency_eV": 3.42, "rms_fermi_velocity_1e5_m_per_s": 4.58, "resistivity_times_mean_free_path_1e-16_ohm_m2": 19.7, "lowest_plasma_frequency_eV": 1.9, "highest_plasma_frequency_eV": 5.02, "resistivity_times_mean_free_path_along_best_axis_1e-16_ohm_m2": 8.99, "resistivity_times_mean_free_path_along_worst_axis_1e-16_ohm_m2": 65.1}, "structure": {"cell": {"a": 4.038, "b": 4.359, "c": 10.944}, "sites": [["Y", "1a", 0, 0, 0], ["Y", "1b", 0, 0.5, 0.4874], ["Y", "1c", 0.5, 0, 0.2678], ["Y", "1d", 0.5, 0.5, 0.7773], ["In", "1a", 0, 0, 0.7108], ["Ge", "1b", 0, 0.5, 0.2167], ["Ge", "1c", 0.5, 0, 0.5398], ["Ge", "1d", 0.5, 0.5, 0.0501]], "relaxed_in": "r²SCAN", "starting_structure": "a guess, made by putting other elements into a structure that a learned potential had relaxed, and scaling its cell"}, "ground_state": {"method": "r²SCAN", "program": "dft", "energy_above_hull_meV_per_atom": 45, "magnetic_order": "none"}, "notes_on_the_results": {"notes": ["The plasma frequency is 5.02 eV along a, 2.52 along c and 1.90 along b, with a root mean square of 3.42. On their own k-mesh, these sums have 0.52 states per eV and atom at the Fermi level.", "The resistivity times λ is 8.99 × 10⁻¹⁶ Ω m² along a, 39.5 along c and 65.1 along b, with a harmonic mean of 19.7."]}, "run_times": {"this_property": ["r²SCAN single point with band energies (8 atoms, 240 k-points, bands at 82 k-points): 13 s on 4 vCPUs (AMD EPYC).", "r²SCAN single point with band energies, 4 runs (8 atoms, 240 k-points): from 8 s (bands at 198 k-points) to 23 s (bands at 480 k-points) on 16 vCPUs, summing to 52 s.", "BoltzTraP2, band interpolation and Boltzmann transport, 3 runs (8 atoms, 5 bands): from 3 s (82 irreducible k-points) to 4 s (480 irreducible k-points) on 4 vCPUs (Intel Xeon), summing to 10 s.", "Together these used 15 vCPU-minutes."]}}